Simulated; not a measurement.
{"material": "R-3 CaSnO₃(10-14) on Ia-3 La₂O₃(110)", "family": "junctions of semiconductors and insulators", "design": {"substrate": "La2O3 Ia-3", "film": "CaSnO3 R-3", "fit": 1}, "method": "One abrupt interface between two stoichiometric slabs in vacuum, at 0 K, with the film strained to the substrate. Indices are on the axes of each space group's standard setting. Each crystal was relaxed beforehand in r²SCAN+rVV10 in VASP. The learned potential PET-MAD ranked its faces and endings, and with D3 chose the arrangement, and but for magnetic metals and some other magnets set the film's thinning and inner displacements and each slab's far face, which DFT holds as they are. r²SCAN+rVV10 in our DFT code (PAW, 480 eV, dipole correction) relaxed up to 6 Å on each side of the interface, and the same atoms of each slab alone, for up to three pairs of endings. The values are those of the pair with the highest work of separation less the cost of its two cuts, which is the potential's less what the bare slabs gain in DFT. Band edges are those of the unstrained bulk crystals in HSE06, plus any spin–orbit shift from r²SCAN in VASP, lined up by the atoms' potentials in each slab's middle, and followed to the interface along any field there.", "check_against_measurements": {"summary": "The valence offsets were compared with published measurements on 103 pairs, whatever face was measured, and the conduction offsets on 40, many of them derived from measured gaps. They were 0.91 and 0.93 eV off (root mean square). Half of the valence offsets were within 0.38 eV, but 19 missed by over 1 eV, and the worst by 3.9 eV. Sorted afterwards, those with a face that is said to be made neutral by a partly filled plane, or with a warning of a field, did no better than predicting no change, and those with a gap of over 6 eV were about 1.2 eV off. The work and the dipole are unchecked. About a fifth of the library was added after this comparison: most of its magnets, ordered alloys and semimetals, every crystal of over 24 atoms, and those with Pr, Nd or a noble gas.", "properties": {"valence offset": {"bar": "missed, with a mean error in a change of 0.92 eV, against a bar of 0.35 and 1.76 for predicting no change", "least_change_taken_as_resolved": "0.95 eV"}, "conduction offset": {"bar": "missed, with a mean error in a change of 0.70 eV, against a bar of 0.35 and 1.42 for predicting no change", "least_change_taken_as_resolved": "0.95 eV"}}}, "known_limit": "Our DFT code often warns that a k-mesh, which is shifted off Γ, lacks the crystal's symmetry. For 107 bulk crystals with that warning, the HSE06 gaps were within 0.1 eV of VASP's. Its effect on the slabs is untested.", "warnings": ["Only those faces of La₂O₃ that have small cells were tried, so it may have one of lower energy.", "Nothing tests how far the two crystals would react in time, or whether this interface could be grown. Other faces, endings or oxygen contents can give very different values."], "caution": "Some of these results are doubtful; see the notes after them.", "substrate": {"formula": "La2O3", "space_group": "Ia-3", "lattice_lengths_A": [11.335, 11.335, 11.335], "face": "(110)", "cells_in_the_ending": 1, "outer_planes_before_relaxing": "La₃O₄, LaO₂ at 0.4 Å, LaO₃ at 2.0 Å, La₃O₃ at 2.4 Å", "on_the_relaxed_bare_face": "each element's outermost atom lies at a depth of 0.0 Å for La and 0.0 Å for O", "hse06_gap_eV": 4.91, "r2scan_rvv10_gap_without_spin_orbit_coupling_eV": 3.78, "spin_orbit_coupling_included": true, "bare_ionisation_energy_eV": 5.04, "bare_electron_affinity_eV": 0.13}, "film": {"formula": "CaSnO3", "space_group": "R-3", "lattice_lengths_A": [5.504, 5.504, 15.254], "face": "(10-14)", "cells_in_the_ending": 1, "outer_planes_before_relaxing": "O, SnO₂ at 0.8 Å, Ca at 1.1 Å, CaSn at 1.5 Å", "on_the_relaxed_bare_face": "each element's outermost atom lies at a depth of 0.0 Å for O, 1.0 Å for Sn and 1.1 Å for Ca", "note": "The lattice lengths are the unstrained crystal's, and the bare levels the strained film's.", "hse06_gap_eV": 4.8, "r2scan_rvv10_gap_without_spin_orbit_coupling_eV": 3.74, "spin_orbit_coupling_included": true, "bare_ionisation_energy_eV": 7.9, "bare_electron_affinity_eV": 3.09}, "fit": "2 cells of CaSnO₃(10-14) on 1 of La₂O₃(110), with [12-3-1] along [1-1-1], in 90.8 Å² and 240 atoms; the film is strained by +3.0% and −1.5% in the plane and −0.5% along its normal", "values": {"valence_offset_eV": -0.96, "conduction_offset_eV": -1.06, "work_of_separation_J_per_m2": 1.51, "shortest_distance_across_A": 2.05, "interface_dipole_eV": 1.9, "alignment": "staggered (type II), with the lower conduction edge in CaSnO₃ and the higher valence edge in La₂O₃"}, "standard_errors": {}, "definitions": {"valence_offset_eV": "The film's valence edge less the substrate's.", "conduction_offset_eV": "The film's conduction edge less the substrate's.", "work_of_separation_J_per_m2": "The energy to part the interface into two relaxed slabs, with the film still strained.", "shortest_distance_across_A": "The shortest distance between an atom of the substrate and one of the film.", "interface_dipole_eV": "How far joining raises the film's levels against the substrate's, from where a common vacuum level puts them."}, "search": ["the learned potential PET-MAD, with D3's dispersion, relaxed 64 placings of 2 pairs of endings, and has a work of separation of 1.54 J/m² for this one", "La₂O₃ ends, before relaxing and in one cell of its face, in La₃O₄, LaO₂ at 0.4 Å, LaO₃ at 2.0 Å, La₃O₃ at 2.4 Å", "CaSnO₃ ends, before relaxing and in one cell of its face, in O, SnO₂ at 0.8 Å, Ca at 1.1 Å, CaSn at 1.5 Å"], "other_endings": ["in the same DFT with La₂O₃ ending in LaO₃, La₃O₃ at 0.4 Å, La₃O₄ at 2.2 Å, LaO₂ at 2.5 Å, which ranks 0.19 J/m² behind: valence offset −0.93 eV, conduction offset −1.04 eV, dipole +1.80 eV and work of separation 1.32 J/m², with a bare ionisation energy of 5.17 eV for La₂O₃ and Sn–O nearest across (its joined cell's furthest atom, of O, moved 1.11 Å)"], "bonding": "shortest distance across 2.05 Å (Sn–O, the film's atom first); contacts within 1.17 times their covalent radii and 0.7 Å of both atoms' shortest: Sn–O 2.2 per nm² at 2.05–2.07 Å, Ca–O 5.5 per nm² at 2.34–2.50 Å, O–La 9.9 per nm² at 2.45–3.05 Å", "structure": {"cell_A": [[9.816, 0.0, 0.0], [-3.272, 9.255, 0.0], [0.0, 0.0, 53.76]], "symbols": "O La O O La La O O La O La O O O La La O O O La O La O O La La O O La O La O O O La La O O O La O La O O La La O O La O La O O O La La O O O La O La O O La La O O La O La O O O La La O O O La O La O O La La O O La O La O O O La La O O O La O O O Sn Ca Ca Sn O O O O O O Sn Ca Ca Sn O O O O O O Sn Ca Ca Sn O O O O O O Sn Ca Ca Sn O O O O O O Sn Ca Ca Sn O O O O O O Sn Ca Ca Sn O O O O O O Sn Ca Ca Sn O O O O O O Sn Ca Ca Sn O O O O O O Sn Ca Ca Sn O O O O O O Sn Ca Ca Sn O O O O O O Sn Ca Ca Sn O O O O O O Sn Ca Ca Sn O O O O O O Sn Ca Ca Sn O O O O O O Sn Ca Ca Sn O O O", "substrate_atoms": 100, "positions_from_the_learned_potential_A": [[0.89, 4.56, 7.14], [4.71, 0.27, 7.2], [4.1, 2.51, 7.21], [7.11, 6.4, 7.34], [1.66, 2.4, 7.43], [4.95, 6.99, 7.4], [2.65, 7.5, 7.42], [-0.66, 2.12, 7.68], [-1.37, 4.48, 7.59], [2.57, 0.05, 7.75], [1.82, 5.77, 8.92], [5.63, 8.33, 9.08], [5.63, 0.94, 9.17], [4.32, 5.66, 9.12], [4.75, 3.27, 9.3], [-1.8, 7.83, 9.21], [7.13, 3.61, 9.4], [2.26, 3.37, 9.45], [-0.55, 5.78, 9.4], [8.03, 1.32, 9.51], [-0.79, 9.17, 11.0], [4.72, 7.08, 11.1], [2.24, 6.9, 11.06], [-0.53, 2.46, 11.22], [-1.62, 4.64, 11.3], [4.9, 0.01, 11.3], [7.09, 6.81, 11.35], [4.31, 2.36, 11.51], [1.83, 2.19, 11.51], [7.34, 0.05, 11.59], [-1.45, 7.97, 13.05], [7.1, 3.46, 13.12], [4.31, 5.95, 13.14], [-0.55, 5.64, 13.21], [1.82, 6.05, 13.28], [8.37, 1.42, 13.28], [2.23, 3.67, 13.35], [0.9, 8.36, 13.42], [0.9, 0.9, 13.44], [4.72, 3.6, 13.51], [4.17, 9.25, 14.98], [7.99, 4.76, 15.06], [-2.49, 7.17, 15.07], [4.06, 2.02, 15.19], [4.91, 6.94, 15.28], [1.64, 2.31, 15.28], [-0.78, 2.61, 15.37], [2.49, 6.72, 15.49], [1.82, 9.12, 15.51], [5.65, 4.64, 15.58], [8.37, 1.02, 17.06], [2.38, 3.73, 17.13], [-0.9, 5.52, 17.14], [1.04, 0.95, 17.22], [-1.82, 7.83, 17.29], [4.72, 3.21, 17.29], [0.55, 8.24, 17.36], [5.5, 7.94, 17.43], [5.99, 1.17, 17.45], [1.45, 5.92, 17.52], [5.76, 4.56, 18.99], [1.45, 2.45, 19.06], [8.77, 2.27, 19.08], [2.72, 7.07, 19.2], [4.91, 0.0, 19.29], [-1.64, 4.63, 19.29], [3.82, 2.18, 19.38], [-2.23, 6.98, 19.5], [5.09, 6.81, 19.52], [0.78, 4.7, 19.59], [5.11, 3.32, 21.22], [0.51, 8.09, 21.15], [1.02, 1.37, 21.17], [5.93, 0.98, 21.23], [8.29, 1.39, 21.22], [1.79, 6.03, 21.31], [5.49, 8.31, 21.33], [7.49, 3.72, 21.25], [4.2, 5.56, 21.54], [-1.85, 8.27, 21.49], [0.78, 4.66, 23.0], [4.61, 0.15, 23.12], [3.75, 2.49, 23.01], [7.27, 6.71, 23.17], [1.47, 2.34, 23.29], [4.77, 7.01, 23.33], [2.39, 7.2, 23.34], [9.01, 1.99, 23.39], [8.1, 4.44, 23.37], [2.22, 0.01, 23.65], [1.46, 5.88, 25.09], [5.79, 8.63, 25.83], [5.7, 0.37, 25.21], [4.98, 5.61, 25.05], [4.64, 3.37, 25.14], [-1.98, 7.72, 25.2], [6.41, 2.92, 23.7], [2.37, 3.9, 25.95], [-0.79, 5.17, 25.42], [7.78, 1.46, 25.23], [2.65, 7.2, 46.62], [6.26, 3.18, 46.0], [5.23, 9.08, 45.92], [1.07, 6.35, 45.65], [-2.37, 8.74, 45.53], [7.27, 5.09, 45.26], [3.84, 7.8, 45.13], [-0.35, 5.07, 44.81], [5.08, 6.11, 44.9], [8.67, 2.39, 44.02], [-2.42, 7.28, 43.79], [4.53, 8.12, 43.12], [6.62, 4.57, 43.06], [5.68, 6.47, 42.84], [-0.96, 4.25, 42.57], [8.6, 0.89, 42.35], [5.21, 3.31, 42.17], [4.29, 5.2, 41.95], [-0.17, 6.28, 41.84], [6.74, 7.13, 41.2], [8.76, 2.83, 40.82], [5.86, 3.69, 40.17], [7.96, 0.14, 40.09], [0.47, 6.65, 39.86], [-2.91, 9.07, 39.66], [6.68, 5.72, 39.4], [3.29, 8.14, 39.2], [-0.92, 5.39, 38.96], [4.44, 6.47, 38.88], [8.09, 2.7, 38.23], [6.84, 7.65, 37.86], [3.95, 8.52, 37.21], [6.04, 4.96, 37.13], [5.1, 6.85, 36.89], [-1.56, 4.64, 36.69], [8.03, 1.29, 36.43], [4.64, 3.71, 36.24], [3.71, 5.59, 36.0], [-0.74, 6.67, 35.92], [6.18, 7.53, 35.27], [8.2, 3.22, 34.89], [5.3, 4.09, 34.24], [0.85, 5.16, 34.17], [-0.09, 7.05, 33.93], [9.61, 0.21, 33.73], [6.12, 6.11, 33.47], [-0.54, 3.9, 33.27], [-1.48, 5.79, 33.04], [3.89, 6.86, 32.96], [7.54, 3.1, 32.31], [6.28, 8.05, 31.93], [0.1, 4.26, 31.27], [5.47, 5.34, 31.22], [4.54, 7.23, 30.97], [7.68, 5.02, 30.72], [0.92, 6.28, 30.61], [4.09, 4.09, 30.34], [3.12, 5.96, 30.13], [-1.26, 7.09, 30.12], [5.6, 7.87, 29.33], [7.59, 3.56, 28.97], [4.7, 4.45, 28.32], [0.2, 5.46, 28.22], [-0.66, 7.37, 28.15], [9.03, 0.48, 27.95], [5.23, 6.56, 27.19], [-1.28, 4.32, 27.24], [7.58, 6.29, 27.35], [2.9, 7.11, 26.85], [6.77, 3.4, 26.43], [-0.62, 2.57, 46.62], [-0.28, 7.81, 46.0], [1.96, 4.45, 45.92], [7.62, 1.73, 45.65], [4.18, 4.11, 45.53], [4.0, 0.46, 45.26], [0.57, 3.18, 45.13], [6.19, 0.44, 44.81], [1.81, 1.48, 44.9], [2.12, 7.02, 44.02], [4.13, 2.65, 43.79], [1.25, 3.49, 43.12], [0.07, 9.2, 43.06], [2.41, 1.84, 42.84], [2.31, 8.88, 42.57], [2.06, 5.52, 42.35], [-1.33, 7.94, 42.17], [1.01, 0.57, 41.95], [6.37, 1.66, 41.84], [3.47, 2.51, 41.2], [2.21, 7.45, 40.82], [-0.68, 8.32, 40.17], [1.41, 4.76, 40.09], [7.02, 2.02, 39.86], [3.63, 4.44, 39.66], [3.4, 1.09, 39.4], [0.02, 3.51, 39.2], [5.62, 0.77, 38.96], [1.17, 1.84, 38.88], [1.55, 7.33, 38.23], [3.57, 3.02, 37.86], [0.67, 3.89, 37.21], [2.77, 0.33, 37.13], [1.83, 2.22, 36.89], [4.99, 0.01, 36.69], [1.49, 5.92, 36.43], [-1.9, 8.33, 36.24], [0.43, 0.96, 36.0], [5.8, 2.04, 35.92], [2.91, 2.9, 35.27], [1.65, 7.85, 34.89], [-1.24, 8.72, 34.24], [7.4, 0.53, 34.17], [6.46, 2.42, 33.93], [3.07, 4.84, 33.73], [2.85, 1.49, 33.47], [2.73, 8.53, 33.27], [5.06, 1.16, 33.04], [0.61, 2.24, 32.96], [0.99, 7.73, 32.31], [3.01, 3.42, 31.93], [3.38, 8.89, 31.26], [2.19, 0.72, 31.21], [1.26, 2.6, 30.99], [4.4, 0.35, 30.72], [7.48, 1.68, 30.6], [-2.47, 8.72, 30.33], [-0.14, 1.34, 30.09], [5.25, 2.4, 30.1], [2.31, 3.26, 29.36], [1.06, 8.24, 28.88], [-1.8, 9.11, 28.29], [6.76, 0.84, 28.01], [5.85, 2.73, 28.15], [2.46, 5.2, 28.01], [2.03, 2.06, 27.47], [1.96, 8.92, 27.09], [4.31, 1.66, 27.22], [-0.35, 2.49, 26.87], [0.18, 7.94, 26.31]], "relaxed_positions_A": [[0.89, 4.56, 7.14], [4.71, 0.27, 7.2], [4.1, 2.51, 7.21], [7.11, 6.4, 7.34], [1.66, 2.4, 7.43], [4.95, 6.99, 7.4], [2.65, 7.5, 7.42], [-0.66, 2.12, 7.68], [-1.37, 4.48, 7.59], [2.57, 0.05, 7.75], [1.82, 5.77, 8.92], [5.63, 8.33, 9.08], [5.63, 0.94, 9.17], [4.32, 5.66, 9.12], [4.75, 3.27, 9.3], [-1.8, 7.83, 9.21], [7.13, 3.61, 9.4], [2.26, 3.37, 9.45], [-0.55, 5.78, 9.4], [8.03, 1.32, 9.51], [-0.79, 9.17, 11.0], [4.72, 7.08, 11.1], [2.24, 6.9, 11.06], [-0.53, 2.46, 11.22], [-1.62, 4.64, 11.3], [4.9, 0.01, 11.3], [7.09, 6.81, 11.35], [4.31, 2.36, 11.51], [1.83, 2.19, 11.51], [7.34, 0.05, 11.59], [-1.45, 7.97, 13.05], [7.1, 3.46, 13.12], [4.31, 5.95, 13.14], [-0.55, 5.64, 13.21], [1.82, 6.05, 13.28], [8.37, 1.42, 13.28], [2.23, 3.67, 13.35], [0.9, 8.36, 13.42], [0.9, 0.9, 13.44], [4.72, 3.6, 13.51], [4.17, 9.25, 14.98], [7.99, 4.76, 15.06], [-2.49, 7.17, 15.07], [4.06, 2.02, 15.19], [4.91, 6.94, 15.28], [1.64, 2.31, 15.28], [-0.78, 2.61, 15.37], [2.49, 6.72, 15.49], [1.82, 9.12, 15.51], [5.65, 4.64, 15.58], [8.37, 1.02, 17.06], [2.38, 3.73, 17.13], [-0.9, 5.52, 17.14], [1.04, 0.95, 17.22], [-1.82, 7.83, 17.29], [4.72, 3.21, 17.29], [0.55, 8.24, 17.36], [5.5, 7.94, 17.43], [5.99, 1.17, 17.45], [1.45, 5.92, 17.52], [5.76, 4.56, 18.99], [1.45, 2.45, 19.06], [8.77, 2.27, 19.08], [2.72, 7.07, 19.2], [4.91, 0.0, 19.29], [-1.64, 4.63, 19.29], [3.82, 2.18, 19.38], [-2.23, 6.98, 19.5], [5.09, 6.81, 19.52], [0.78, 4.7, 19.59], [5.11, 3.31, 21.19], [0.52, 8.1, 21.19], [1.02, 1.36, 21.19], [5.93, 0.97, 21.24], [8.29, 1.4, 21.23], [1.79, 6.04, 21.3], [5.49, 8.31, 21.36], [7.48, 3.72, 21.27], [4.19, 5.56, 21.56], [-1.85, 8.27, 21.5], [0.79, 4.67, 23.04], [4.62, 0.16, 23.13], [3.76, 2.5, 23.03], [7.3, 6.71, 23.2], [1.49, 2.34, 23.31], [4.77, 7.0, 23.32], [2.39, 7.2, 23.36], [9.02, 1.97, 23.43], [8.11, 4.42, 23.4], [2.23, 0.01, 23.7], [1.47, 5.86, 25.1], [5.81, 8.62, 25.88], [5.72, 0.35, 25.26], [4.99, 5.6, 25.07], [4.66, 3.35, 25.15], [-1.97, 7.71, 25.22], [6.43, 2.86, 23.75], [2.37, 3.87, 25.96], [-0.79, 5.18, 25.46], [7.79, 1.45, 25.27], [2.65, 7.19, 46.65], [6.26, 3.18, 46.03], [5.23, 9.07, 45.94], [1.07, 6.35, 45.67], [-2.36, 8.73, 45.56], [7.27, 5.08, 45.28], [3.84, 7.8, 45.15], [-0.35, 5.06, 44.84], [5.08, 6.1, 44.93], [8.67, 2.38, 44.04], [-2.42, 7.27, 43.82], [4.53, 8.11, 43.15], [6.62, 4.57, 43.08], [5.68, 6.46, 42.87], [-0.96, 4.24, 42.59], [8.61, 0.88, 42.38], [5.21, 3.31, 42.19], [4.29, 5.19, 41.98], [-0.17, 6.28, 41.86], [6.74, 7.13, 41.22], [8.76, 2.82, 40.84], [5.86, 3.69, 40.19], [7.96, 0.13, 40.12], [0.47, 6.64, 39.88], [-2.91, 9.06, 39.68], [6.68, 5.71, 39.42], [3.29, 8.13, 39.22], [-0.92, 5.39, 38.99], [4.45, 6.46, 38.91], [8.1, 2.7, 38.26], [6.84, 7.64, 37.88], [3.95, 8.51, 37.23], [6.04, 4.95, 37.15], [5.1, 6.84, 36.92], [-1.56, 4.63, 36.72], [8.03, 1.28, 36.46], [4.65, 3.7, 36.26], [3.71, 5.59, 36.02], [-0.74, 6.66, 35.95], [6.18, 7.52, 35.3], [8.2, 3.22, 34.92], [5.3, 4.08, 34.27], [0.85, 5.15, 34.19], [-0.09, 7.04, 33.96], [9.62, 0.2, 33.76], [6.12, 6.11, 33.5], [-0.54, 3.9, 33.3], [-1.48, 5.78, 33.06], [3.89, 6.86, 32.99], [7.54, 3.09, 32.34], [6.28, 8.04, 31.96], [0.1, 4.25, 31.31], [5.47, 5.33, 31.26], [4.54, 7.22, 30.99], [7.68, 5.03, 30.74], [0.92, 6.27, 30.62], [4.09, 4.08, 30.37], [3.12, 5.95, 30.16], [-1.25, 7.09, 30.16], [5.6, 7.86, 29.36], [7.6, 3.55, 29.01], [4.7, 4.44, 28.36], [0.2, 5.45, 28.28], [-0.66, 7.37, 28.18], [9.04, 0.47, 27.98], [5.24, 6.56, 27.19], [-1.28, 4.32, 27.28], [7.58, 6.27, 27.42], [2.91, 7.1, 26.91], [6.78, 3.4, 26.48], [-0.62, 2.56, 46.65], [-0.28, 7.8, 46.03], [1.96, 4.45, 45.94], [7.62, 1.72, 45.67], [4.18, 4.1, 45.56], [4.0, 0.45, 45.28], [0.57, 3.17, 45.15], [6.19, 0.43, 44.84], [1.81, 1.48, 44.93], [2.13, 7.01, 44.04], [4.13, 2.64, 43.82], [1.25, 3.48, 43.15], [0.08, 9.2, 43.08], [2.41, 1.83, 42.87], [2.31, 8.87, 42.59], [2.06, 5.51, 42.38], [-1.33, 7.93, 42.19], [1.02, 0.56, 41.98], [6.37, 1.65, 41.86], [3.47, 2.5, 41.22], [2.21, 7.45, 40.84], [-0.68, 8.31, 40.19], [1.41, 4.76, 40.12], [7.02, 2.02, 39.88], [3.63, 4.44, 39.68], [3.41, 1.08, 39.42], [0.02, 3.5, 39.22], [5.62, 0.76, 38.99], [1.17, 1.83, 38.91], [1.55, 7.32, 38.26], [3.57, 3.02, 37.88], [0.68, 3.88, 37.23], [2.77, 0.33, 37.15], [1.83, 2.21, 36.92], [4.99, 0.01, 36.72], [1.49, 5.91, 36.46], [-1.9, 8.33, 36.26], [0.44, 0.96, 36.02], [5.8, 2.03, 35.95], [2.91, 2.89, 35.3], [1.65, 7.84, 34.92], [-1.24, 8.71, 34.27], [7.4, 0.52, 34.19], [6.46, 2.41, 33.96], [3.07, 4.83, 33.76], [2.85, 1.48, 33.5], [2.73, 8.52, 33.3], [5.06, 1.16, 33.06], [0.61, 2.23, 32.99], [0.99, 7.72, 32.34], [3.01, 3.41, 31.96], [3.38, 8.88, 31.3], [2.2, 0.71, 31.25], [1.27, 2.59, 31.01], [4.4, 0.35, 30.74], [7.48, 1.67, 30.61], [-2.47, 8.72, 30.35], [-0.14, 1.33, 30.13], [5.25, 2.4, 30.13], [2.32, 3.25, 29.38], [1.07, 8.22, 28.92], [-1.8, 9.11, 28.33], [6.76, 0.83, 28.07], [5.85, 2.72, 28.18], [2.47, 5.18, 28.02], [2.04, 2.05, 27.46], [1.96, 8.91, 27.13], [4.32, 1.64, 27.27], [-0.35, 2.49, 26.93], [0.19, 7.93, 26.35]], "largest_force_eV_per_A": 0.053}, "notes_on_the_results": {"warnings": ["The joined cell has rearranged, moving an atom of O in La₂O₃ by 1.9 Å, and another search could end elsewhere."]}, "run_times": ["structure search with the learned potential PET-MAD and D3 (240 atoms): 958 s on 16 vCPUs (AMD EPYC).", "r²SCAN+rVV10 potentials and edges of a bulk crystal in our DFT code, 2 runs (10 to 40 atoms): 6 to 14 s each on 16 vCPUs (AMD EPYC).", "HSE06 band edges of a bulk crystal in our DFT code (40 atoms): 18 s on 60 vCPUs (AMD EPYC).", "HSE06 band edges of a bulk crystal in our DFT code (10 atoms): 25 s on 16 vCPUs (Intel Xeon).", "r²SCAN+rVV10 relaxation of a slab in our DFT code, 5 runs (100 to 240 atoms): 124 to 1,279 s each on 16 vCPUs (AMD EPYC, Intel Xeon).", "r²SCAN+rVV10 single point of a slab in our DFT code, 5 runs (100 to 240 atoms): 61 to 336 s each on 16 vCPUs (Intel Xeon)."]}